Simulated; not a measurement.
{"reaction": "CoCp(CO)2 + Si(OH)(NH2)3 → Co(OSi(NH2)3)(CO)2 + CpH", "site": "Si(OH)(NH2)3 stands for a silanol on nitride. The surface is silicon nitride.", "what": "Exchange. It breaks Co–C and H–O, and makes Co–O and H–C.", "abbreviations": {"CpH": "cyclopentadiene, C5H6", "Cp": "cyclopentadienyl, C5H5"}, "about": "In area-selective deposition, unwanted growth often starts at a few sites or flaws of the surface that should stay bare. This is one first reaction at such a site, of a precursor, a fragment of one, an inhibitor, a co-reactant or a by-product. The second reactant is a small molecule that stands for one site of a surface, and its other groups only cap the bonds that would go on into the solid. It's free in the gas, so it lacks the solid's stiffness, crowding and neighbouring sites, and a cap that bends round and binds can set a value or a trend. Each molecule is taken as a monomer, though some dimerise, as many of Al's do. The entropies and rates are those of two free molecules, so they don't give a chance of sticking to a surface. The reaction was listed by rule, so the same pair may react faster in another way, and its molecules may never have been made. A complex may be held by a cap, and needn't be the lowest. Formulas show which atoms were joined at the start, and no multiple bonds.", "method": {"program": "PySCF 2.15.1, in Gaussian basis sets with density fitting. Elements beyond Kr have scalar-relativistic core potentials, and lighter ones no relativity.", "search": "The learned potential OrbMol-v2 searched each molecule's shapes, conformers and spins. It sought the path from random guesses with the bonds half made, and by drawing the free molecules together, and followed each saddle down on both sides. Isomers of one complex are taken to interconvert freely.", "structures": "The lowest few forms of each molecule and the lowest path's saddles were relaxed in ωB97X-D3(BJ), in def2-TZVP with def2-SVP on C and H. So were that path's intermediates, and the reactants' complex and the deepest one where the potential binds them by over 34 kJ/mol, in one whole spin. That functional also gave the harmonic vibrations (by finite differences), the dipoles, the Mayer bond orders and the Hirshfeld charges, whose free atoms are spherical, spin-restricted Hartree–Fock ones.", "energies": "Single points on those structures in def2-TZVPD, with no counterpoise correction. ωB97M-V is the main method, and each molecule has the spin that is lowest in it. Open shells are unrestricted, and so is a singlet saddle, pair's complex or molecule with a partly filled d shell, where ωB97X-D3(BJ) finds that lower. Those states were tested for stability only in that functional, from which the others start. The d⁰ molecules of Cr, Ru and Os were tested too, unless a doubt says otherwise, but are taken as open shells only where all four functionals prefer that by 8 kJ/mol or more, since exact exchange favours it. Other singlet molecules are restricted and untested. r²SCAN has no exact exchange, and usually puts barriers too low. Spin–orbit coupling is left out, but for the levels of free O, OH and halogen atoms, which are from separate first-order PBE0 runs in our DFT code.", "thermal_terms": "Ideal gases at 1 bar, of rigid rotors with unscaled harmonic vibrations, each in one conformer. The entropy of modes under about 100 cm⁻¹ is damped by Grimme's formula. All the methods share these terms.", "rates": "Transition-state theory from the free reactants over each saddle, with Eckart's tunnelling. That is in series with their meeting, as hard spheres 5 Å across, and with the products' parting, by detailed balance with such a meeting (or for a single product, with its falling apart at kT/h). They're forward rates, in the limit of high pressure, with any complex in a steady state. An error of 10 kJ/mol changes one eightfold at 300 °C. The shared entropies' error can be tenfold too, and isn't in the spread."}, "known_errors": ["Against measurements on small molecules, ωB97M-V missed three of our five marks. Its reaction enthalpies are off by 7 kJ/mol on average (8%) in 27 cases with no transition metal, which passed, and by 20 (24%) in 14 with one, which missed. Its 16 rates of abstraction are off threefold on average, which passed. Its 12 other rates are off twentyfold, and their changes between like cases by 106%, which missed. The worst are its only two of transition metals: Ti(NMe2)4 with NH3 is ten million times too slow, for no known reason, and Fe(CO)4 with H2, which changes spin, 20,000 times too fast. Its 20 activation energies are off by 7 kJ/mol (42%), which missed. In that order CCSD(T), which lacks that Ti case, is off by 6%, 16%, elevenfold, eightfold and 21%. Four more cases have no calculated rate. Nearly all the rates are of silanes and germanes, and none is of Mo, W, Ru, Rh or Ir, nor of an exchange between centres, a silylation, an addition to an oxo or a transfer of O.", "In 47 random cases with a rate, most of them small, a separate search from other random starts gave one over ten times higher in 1 (2%), by 300,000 times, and over ten times lower in 2.", "DFT refines only the potential's lowest saddle for a stage, unless that fails. ", "No site's model was checked against a measurement on a surface. So a small difference between two sites may be chance."], "molecules": {"CoCp(CO)2": {"spin": "singlet", "reacting_bonds": ["Co–C 2.06 Å, order 0.51; summed over that group's 5 donor atoms, 2.08"], "charges_e": ["Co -0.00"], "dipole_D": 2.05, "symmetry_number": 1}, "Si(OH)(NH2)3": {"spin": "singlet", "reacting_bonds": ["H–O 0.96 Å, order 0.94"], "dipole_D": 1.44, "symmetry_number": 1}, "Co(OSi(NH2)3)(CO)2": {"spin": "triplet", "other_spins_over_it_kJ_mol": {"singlet": {"ωB97M-V": 15.4, "PW6B95-D3(BJ)": 9.7, "PBE0-D3(BJ)": 13.1, "r²SCAN-D4": -13.3}}, "reacting_bonds": ["Co–O 1.90 Å, order 0.63"], "charges_e": ["Co +0.16"], "dipole_D": 2.31, "symmetry_number": 1}, "CpH": {"spin": "singlet", "reacting_bonds": ["H–C 1.11 Å, order 0.92"], "dipole_D": 0.49, "symmetry_number": 2}}, "reaction_enthalpy_at_298_K_kJ_mol": {"ωB97M-V": 69.3, "PW6B95-D3(BJ)": 78.8, "PBE0-D3(BJ)": 76.8, "r²SCAN-D4": 109.6, "range": "40.3 kJ/mol, 48% of their mean size", "signs": "agree"}, "of_which_zero_point_kJ_mol": -7.2, "reaction_entropy_at_298_K_J_mol_K": 16.6, "ωB97M-V_reaction_free_energy_at_1_bar_kJ_mol": {"100 °C": 63.8, "200 °C": 63.2, "300 °C": 62.9, "400 °C": 62.7}, "paths": [{"whole_spin": "singlet", "tries": 348, "path": "The lowest found. A lower one may exist.", "stages": [{"saddle_between": "the reactants' complex and the products' complex, by descents on the potential, whose saddle is like this one", "imaginary_mode_cm-1": "1360i", "enthalpy_over_the_free_reactants_at_298_K_kJ_mol": {"ωB97M-V": 119.3, "PW6B95-D3(BJ)": 119.4, "PBE0-D3(BJ)": 108.2, "r²SCAN-D4": 113.9, "range": "11.2 kJ/mol, 10% of their mean size", "signs": "agree"}, "of_which_zero_point_kJ_mol": -9.1, "entropy_at_298_K_J_mol_K": -202.9, "parting": ["Co–C 2.61 Å, order 0.15; summed over that group's 5 donor atoms, 0.34", "H–O 1.23 Å, order 0.39"], "forming": ["Co–O 1.98 Å, order 0.47", "H–C 1.42 Å, order 0.48"], "other_bonds_between_the_two": ["Co–N 2.02 Å, order 0.53"], "charge_on_the_first_reactants_atoms_e": -0.17, "structure_Å": "Co 0.00 0.00 0.00; C 2.38 -2.27 0.16; H 2.43 -2.90 1.05; C 1.25 -2.17 -0.74; H 0.33 -2.77 -0.67; C 1.60 -1.33 -1.79; H 1.00 -1.12 -2.67; C 2.91 -0.78 -1.52; H 3.55 -0.33 -2.28; C 3.39 -1.47 -0.34; H 4.38 -1.33 0.10; C -0.67 0.78 -1.45; O -1.07 1.34 -2.36; C -1.52 -0.76 0.41; O -2.50 -1.26 0.72; N 3.37 0.88 2.18; H 3.83 0.00 2.04; H 4.04 1.64 2.22; Si 1.85 1.15 1.47; N 1.25 2.63 2.06; H 0.61 3.19 1.53; H 1.44 2.98 2.98; N 0.76 -0.21 1.86; H 0.15 -0.07 2.65; H 1.21 -1.12 1.92; O 1.65 1.07 -0.15; H 2.35 0.31 -0.80"}], "lowest_complexes_found": [{"what": "the reactants' complex", "enthalpy_over_the_free_reactants_at_298_K_kJ_mol": {"ωB97M-V": -26.0, "PW6B95-D3(BJ)": -24.5, "PBE0-D3(BJ)": -26.0, "r²SCAN-D4": -27.3, "range": "2.8 kJ/mol, 11% of their mean size", "signs": "agree"}, "entropy_at_298_K_J_mol_K": -179.5, "parting": ["Co–C 2.06 Å, order 0.51; summed over that group's 5 donor atoms, 2.16", "H–O 0.97 Å, order 0.89"], "forming": ["Co–O 3.42 Å, order 0.00", "H–C 2.65 Å, order 0.00"], "charge_on_the_first_reactants_atoms_e": 0.08}]}, {"whole_spin": "triplet", "tries": 372, "path": "The lowest found. A lower one may exist.", "stages": [{"saddle_between": "the reactants' complex and the products' complex, by descents on the potential, whose saddle is like this one", "imaginary_mode_cm-1": "1147i", "enthalpy_over_the_free_reactants_at_298_K_kJ_mol": {"ωB97M-V": 75.5, "PW6B95-D3(BJ)": 84.4, "PBE0-D3(BJ)": 73.4, "r²SCAN-D4": 107.5, "range": "34.1 kJ/mol, 40% of their mean size", "signs": "agree"}, "of_which_zero_point_kJ_mol": -18.4, "entropy_at_298_K_J_mol_K": -160.7, "parting": ["Co–C 2.46 Å, order 0.22; summed over that group's 5 donor atoms, 0.45", "H–O 1.29 Å, order 0.33"], "forming": ["Co–O 2.10 Å, order 0.35", "H–C 1.33 Å, order 0.56"], "other_bonds_between_the_two": ["Co–N 2.27 Å, order 0.29"], "charge_on_the_first_reactants_atoms_e": 0.0, "spin_on_them": 1.9, "structure_Å": "Co 0.00 0.00 0.00; C -0.56 2.77 0.10; H -1.51 2.89 0.62; C 0.74 3.17 0.61; H 0.87 3.97 1.35; C 1.68 2.90 -0.46; H 2.75 3.11 -0.42; C 1.03 2.23 -1.48; H 1.48 1.85 -2.39; C -0.38 2.15 -1.13; H -1.18 1.80 -1.79; C -0.22 -0.77 -1.73; O -0.38 -1.22 -2.76; C -1.60 -0.51 0.87; O -2.55 -0.75 1.46; N 3.65 0.25 0.91; H 3.58 0.57 -0.04; H 4.30 0.82 1.43; Si 2.19 -0.19 1.72; N 2.58 -0.62 3.32; H 1.99 -0.33 4.09; H 3.36 -1.18 3.59; N 1.54 -1.50 0.71; H 2.20 -1.94 0.07; H 1.05 -2.23 1.21; O 0.94 0.82 1.69; H 0.93 2.04 1.28"}]}], "rates": {"whole_spin": "triplet", "°C": [100, 200, 300, 400], "log10_rate_constant_cm3_per_molecule_and_s": {"ωB97M-V": [-25.3, -23.2, -21.7, -20.7], "PW6B95-D3(BJ)": [-26.6, -24.2, -22.6, -21.4], "PBE0-D3(BJ)": [-25.3, -23.1, -21.7, -20.6], "r²SCAN-D4": [-30.0, -26.9, -24.8, -23.3], "range": [4.7, 3.8, 3.1, 2.7]}, "ωB97M-V_log10_chance_per_collision": [-15.8, -13.7, -12.3, -11.3], "ωB97M-V_limited_at_300_°C_by": "a saddle", "ωB97M-V_tunnelling_factor_at_the_highest_saddle": [1.7, 1.4, 1.3, 1.2]}, "doubts": ["Some of these results are doubtful; see the notes after them."], "notes_on_the_results": {"doubts": ["In the product the new group has bent back and binds the metal again (Co–N 2.17 Å, order 0.33), which lowers its enthalpy and entropy. A surface may not allow that, unless it's by a neighbouring group of the site itself.", "The highest saddle is also held by another of the model's groups (Co–N 2.27 Å, order 0.29). Unless that is a neighbouring group of the site itself, a surface may not offer it, so the saddle may lie too low.", "Co(OSi(NH2)3)(CO)2 is lower as a singlet in r²SCAN-D4 (13 kJ/mol), but every method's values are for the triplet.", "On the potential the singlet saddle's descent towards the reactants stops in a strained form, about 108 kJ/mol over them. The way between the two wasn't sought, so the barrier may be higher.", "The rate is the triplet path's, which the reactants in their lowest spins can reach only by a change of spin. That crossing wasn't calculated, and can make it far slower.", "The singlet path, which the reactants enter with no crossing, gives a log10 rate constant of -27.7 at 300 °C in ωB97M-V, which is what would remain if they never crossed on the way in."]}, "run_times": ["search over shapes, conformers and spins, with the learned potential OrbMol-v2, 4 runs (11 to 16 atoms): 20 to 160 s each on 4 vCPUs (AMD EPYC, Intel Xeon).", "ωB97X-D3(BJ) relaxations and vibrations, and single points in four functionals, in PySCF, 2 runs (12 to 15 atoms): 212 to 2,814 s each on 8 vCPUs (AMD EPYC).", "ωB97X-D3(BJ) relaxations and vibrations, and single points in four functionals, in PySCF (16 atoms): 2,537 s on 16 vCPUs (AMD EPYC).", "ωB97X-D3(BJ) relaxations and vibrations, and single points in four functionals, in PySCF (11 atoms): 154 s on 4 vCPUs (AMD EPYC).", "search for a reaction's path, with the learned potential OrbMol-v2, 6 runs (27 atoms): 707 to 2,053 s each on 16 vCPUs (AMD EPYC, Intel Xeon).", "ωB97X-D3(BJ) saddle search and vibrations, and single points in four functionals, in PySCF, 2 runs (27 atoms): 5,772 to 8,007 s each on 16 vCPUs (AMD EPYC).", "ωB97X-D3(BJ) relaxation of a complex, its vibrations, and single points in four functionals, in PySCF (27 atoms): 6,147 s on 16 vCPUs (AMD EPYC)."]}